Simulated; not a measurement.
{"series": "Selective deposition: each precursor on a layer of APTES [(3-aminopropyl)triethoxysilane] on bare Ru(0001)", "what_changes": "the precursor", "about": "These values are gathered from the members' own records, and the series may have further members that aren't given here. A pair of members is compared in the methods that have both. The methods disagree on it if two put it in opposite orders, each by more than any stated margin, and it's otherwise too close to tell if one is within that margin. Signs are counted likewise. A percentage is null where the mean size is within the margin. Agreement between methods doesn't show that they're right.", "quantities": [{"quantity": "the whole precursor's adsorption energy on the full layer, in eV", "methods_and_checks": ["Plane-wave PAW DFT on slabs in the DFT code. Learned potentials proposed the structures, r²SCAN+rVV10 converged them, and any other method is a single point on those. Energies have no zero-point terms. Each member has the fastest of its searched reactions, by transition-state theory at 250 °C and 10 Pa, so the sort can change along the series. A product can fall back until its by-product leaves, or until a further step uses it up, which is assumed to take a second. An H atom that splits off an arriving molecule on a metal is assumed not to return. The layer is one packing in a small periodic cell, on an ideal slab, and a missing molecule repeats in every cell. A real layer has a range of gaps, and boundaries and dirt, and can spread aside to make room. A co-reactant can also change it, as by hydrolysing a silane's remaining ligands. So these numbers don't say whether a real film grows. No barrier in a layer has been checked against a measurement. Forty cases on layers were searched again, from another seed and with twice the effort. In r²SCAN+rVV10, 76 bound states moved by 0.06 eV on average (5% of the binding), and three were lower by 0.2 to 0.9 eV. 126 reactions' tops moved by 0.15 eV (13% of their mean distance from the gas's level): 12 were lower by 0.2 to 1.3 eV, and 14 higher by 0.2 to 1.0. So the fastest rate at 250 °C moved over a hundredfold on 17 of 75 faces. Both searches share their potentials and their rules for sites, and can miss the same path. These are calculated steps on ideal slabs, and no forecast of whether or where a film grows, even where the methods agree. A rule that we built on such steps called 22 of 50 published cases of selective deposition rightly (44%), where always saying “no selectivity” gets 25."], "members": [{"member": "Ru(EtCp)₂ [bis(ethylcyclopentadienyl)ruthenium]", "r²SCAN+rVV10": -0.98, "rev-vdW-DF2": -0.82, "optB88-vdW": -1.17}, {"member": "Ru(tmm)(CO)₃ [tricarbonyl(trimethylenemethane)ruthenium]", "note": "It binds more strongly beyond a barrier to its entry.", "r²SCAN+rVV10": -0.61, "rev-vdW-DF2": -0.48, "optB88-vdW": -0.74}], "agreement": {"margin": 0.1, "all methods": {"on_each_member's_sign": {"agree": 2, "disagree": 0}, "on_each_pair's_order": {"agree": 1, "disagree": 0}}, "rev-vdW-DF2 against r²SCAN+rVV10": {"on_each_member's_sign": {"agree": 2, "disagree": 0}, "on_each_pair's_order": {"agree": 1, "disagree": 0}, "mean_difference": 0.145, "mean_absolute_difference_as_percent_of_the_mean_size": 18.2, "mean_absolute_difference_in_changes_between_members_as_percent_of_their_mean_size": 8.1}, "optB88-vdW against r²SCAN+rVV10": {"on_each_member's_sign": {"agree": 2, "disagree": 0}, "on_each_pair's_order": {"agree": 1, "disagree": 0}, "mean_difference": -0.16, "mean_absolute_difference_as_percent_of_the_mean_size": 20.1, "mean_absolute_difference_in_changes_between_members_as_percent_of_their_mean_size": 16.2}}}, {"quantity": "the energy of the fastest reaction's top on the full layer, from the reactants, in eV", "methods_and_checks": ["Plane-wave PAW DFT on slabs in the DFT code. Learned potentials proposed the structures, r²SCAN+rVV10 converged them, and any other method is a single point on those. Energies have no zero-point terms. Each member has the fastest of its searched reactions, by transition-state theory at 250 °C and 10 Pa, so the sort can change along the series. A product can fall back until its by-product leaves, or until a further step uses it up, which is assumed to take a second. An H atom that splits off an arriving molecule on a metal is assumed not to return. The layer is one packing in a small periodic cell, on an ideal slab, and a missing molecule repeats in every cell. A real layer has a range of gaps, and boundaries and dirt, and can spread aside to make room. A co-reactant can also change it, as by hydrolysing a silane's remaining ligands. So these numbers don't say whether a real film grows. No barrier in a layer has been checked against a measurement. Forty cases on layers were searched again, from another seed and with twice the effort. In r²SCAN+rVV10, 76 bound states moved by 0.06 eV on average (5% of the binding), and three were lower by 0.2 to 0.9 eV. 126 reactions' tops moved by 0.15 eV (13% of their mean distance from the gas's level): 12 were lower by 0.2 to 1.3 eV, and 14 higher by 0.2 to 1.0. So the fastest rate at 250 °C moved over a hundredfold on 17 of 75 faces. Both searches share their potentials and their rules for sites, and can miss the same path. These are calculated steps on ideal slabs, and no forecast of whether or where a film grows, even where the methods agree. A rule that we built on such steps called 22 of 50 published cases of selective deposition rightly (44%), where always saying “no selectivity” gets 25."], "members": [{"member": "Ru(EtCp)₂ [bis(ethylcyclopentadienyl)ruthenium]", "note": "Ru(EtCp)₂ → C₁₄H₁₇Ru* + H*, by C–H scission. Somewhere on its path inhibitors have moved across the face, with no barrier calculated for that.", "r²SCAN+rVV10": -0.17, "rev-vdW-DF2": 0.07, "optB88-vdW": -0.14}, {"member": "Ru(tmm)(CO)₃ [tricarbonyl(trimethylenemethane)ruthenium]", "note": "Ru(tmm)(CO)₃ → C₇H₅O₃Ru* + H*, by C–H scission.", "r²SCAN+rVV10": -0.21, "rev-vdW-DF2": 0.09, "optB88-vdW": -0.05}], "agreement": {"margin": 0.1, "all methods": {"on_each_member's_sign": {"agree": 0, "disagree": 0, "too_close_to_tell": 2}, "on_each_pair's_order": {"agree": 0, "disagree": 0, "too_close_to_tell": 1}}, "rev-vdW-DF2 against r²SCAN+rVV10": {"on_each_member's_sign": {"agree": 0, "disagree": 0, "too_close_to_tell": 2}, "on_each_pair's_order": {"agree": 0, "disagree": 0, "too_close_to_tell": 1}, "mean_difference": 0.27, "mean_absolute_difference_as_percent_of_the_mean_size": 142.1, "mean_absolute_difference_in_changes_between_members_as_percent_of_their_mean_size": null}, "optB88-vdW against r²SCAN+rVV10": {"on_each_member's_sign": {"agree": 1, "disagree": 0, "too_close_to_tell": 1}, "on_each_pair's_order": {"agree": 0, "disagree": 0, "too_close_to_tell": 1}, "mean_difference": 0.095, "mean_absolute_difference_as_percent_of_the_mean_size": 50.0, "mean_absolute_difference_in_changes_between_members_as_percent_of_their_mean_size": null}}}, {"quantity": "the whole precursor's adsorption energy on the layer with one molecule missing, in eV", "methods_and_checks": ["Plane-wave PAW DFT on slabs in the DFT code. Learned potentials proposed the structures, r²SCAN+rVV10 converged them, and any other method is a single point on those. Energies have no zero-point terms. Each member has the fastest of its searched reactions, by transition-state theory at 250 °C and 10 Pa, so the sort can change along the series. A product can fall back until its by-product leaves, or until a further step uses it up, which is assumed to take a second. An H atom that splits off an arriving molecule on a metal is assumed not to return. The layer is one packing in a small periodic cell, on an ideal slab, and a missing molecule repeats in every cell. A real layer has a range of gaps, and boundaries and dirt, and can spread aside to make room. A co-reactant can also change it, as by hydrolysing a silane's remaining ligands. So these numbers don't say whether a real film grows. No barrier in a layer has been checked against a measurement. Forty cases on layers were searched again, from another seed and with twice the effort. In r²SCAN+rVV10, 76 bound states moved by 0.06 eV on average (5% of the binding), and three were lower by 0.2 to 0.9 eV. 126 reactions' tops moved by 0.15 eV (13% of their mean distance from the gas's level): 12 were lower by 0.2 to 1.3 eV, and 14 higher by 0.2 to 1.0. So the fastest rate at 250 °C moved over a hundredfold on 17 of 75 faces. Both searches share their potentials and their rules for sites, and can miss the same path. These are calculated steps on ideal slabs, and no forecast of whether or where a film grows, even where the methods agree. A rule that we built on such steps called 22 of 50 published cases of selective deposition rightly (44%), where always saying “no selectivity” gets 25."], "members": [{"member": "Ru(EtCp)₂ [bis(ethylcyclopentadienyl)ruthenium]", "r²SCAN+rVV10": -1.82, "rev-vdW-DF2": -1.41, "optB88-vdW": -1.43}, {"member": "Ru(tmm)(CO)₃ [tricarbonyl(trimethylenemethane)ruthenium]", "r²SCAN+rVV10": -1.14, "rev-vdW-DF2": -0.84, "optB88-vdW": -0.89}], "agreement": {"margin": 0.1, "all methods": {"on_each_member's_sign": {"agree": 2, "disagree": 0}, "on_each_pair's_order": {"agree": 1, "disagree": 0}}, "rev-vdW-DF2 against r²SCAN+rVV10": {"on_each_member's_sign": {"agree": 2, "disagree": 0}, "on_each_pair's_order": {"agree": 1, "disagree": 0}, "mean_difference": 0.355, "mean_absolute_difference_as_percent_of_the_mean_size": 24.0, "mean_absolute_difference_in_changes_between_members_as_percent_of_their_mean_size": 16.2}, "optB88-vdW against r²SCAN+rVV10": {"on_each_member's_sign": {"agree": 2, "disagree": 0}, "on_each_pair's_order": {"agree": 1, "disagree": 0}, "mean_difference": 0.32, "mean_absolute_difference_as_percent_of_the_mean_size": 21.6, "mean_absolute_difference_in_changes_between_members_as_percent_of_their_mean_size": 20.6}}}, {"quantity": "the energy of the fastest reaction's top on the layer with one molecule missing, from the reactants, in eV", "methods_and_checks": ["Plane-wave PAW DFT on slabs in the DFT code. Learned potentials proposed the structures, r²SCAN+rVV10 converged them, and any other method is a single point on those. Energies have no zero-point terms. Each member has the fastest of its searched reactions, by transition-state theory at 250 °C and 10 Pa, so the sort can change along the series. A product can fall back until its by-product leaves, or until a further step uses it up, which is assumed to take a second. An H atom that splits off an arriving molecule on a metal is assumed not to return. The layer is one packing in a small periodic cell, on an ideal slab, and a missing molecule repeats in every cell. A real layer has a range of gaps, and boundaries and dirt, and can spread aside to make room. A co-reactant can also change it, as by hydrolysing a silane's remaining ligands. So these numbers don't say whether a real film grows. No barrier in a layer has been checked against a measurement. Forty cases on layers were searched again, from another seed and with twice the effort. In r²SCAN+rVV10, 76 bound states moved by 0.06 eV on average (5% of the binding), and three were lower by 0.2 to 0.9 eV. 126 reactions' tops moved by 0.15 eV (13% of their mean distance from the gas's level): 12 were lower by 0.2 to 1.3 eV, and 14 higher by 0.2 to 1.0. So the fastest rate at 250 °C moved over a hundredfold on 17 of 75 faces. Both searches share their potentials and their rules for sites, and can miss the same path. These are calculated steps on ideal slabs, and no forecast of whether or where a film grows, even where the methods agree. A rule that we built on such steps called 22 of 50 published cases of selective deposition rightly (44%), where always saying “no selectivity” gets 25."], "members": [{"member": "Ru(EtCp)₂ [bis(ethylcyclopentadienyl)ruthenium]", "note": "Ru(EtCp)₂ → C₁₄H₁₇Ru* + H*, by C–H scission.", "r²SCAN+rVV10": -1.58, "rev-vdW-DF2": -1.17, "optB88-vdW": -1.1}, {"member": "Ru(tmm)(CO)₃ [tricarbonyl(trimethylenemethane)ruthenium]", "note": "Ru(tmm)(CO)₃ → Ru(tmm)(CO)₂* + CO*. Its top is a constrained structure, and no saddle.", "r²SCAN+rVV10": -4.05, "rev-vdW-DF2": -3.41, "optB88-vdW": -3.3}], "agreement": {"margin": 0.1, "all methods": {"on_each_member's_sign": {"agree": 2, "disagree": 0}, "on_each_pair's_order": {"agree": 1, "disagree": 0}}, "rev-vdW-DF2 against r²SCAN+rVV10": {"on_each_member's_sign": {"agree": 2, "disagree": 0}, "on_each_pair's_order": {"agree": 1, "disagree": 0}, "mean_difference": 0.525, "mean_absolute_difference_as_percent_of_the_mean_size": 18.7, "mean_absolute_difference_in_changes_between_members_as_percent_of_their_mean_size": 9.3}, "optB88-vdW against r²SCAN+rVV10": {"on_each_member's_sign": {"agree": 2, "disagree": 0}, "on_each_pair's_order": {"agree": 1, "disagree": 0}, "mean_difference": 0.615, "mean_absolute_difference_as_percent_of_the_mean_size": 21.8, "mean_absolute_difference_in_changes_between_members_as_percent_of_their_mean_size": 10.9}}}]}